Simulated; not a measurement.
{"formula": "La2RuIr3Si4", "space_group": "P-4m2", "property": "plasma frequency and Fermi velocity", "method": {"name": "r²SCAN", "program": "The DFT code and BoltzTraP2 26.3.1", "known_error": "In our tests on 28 metals, its plasma frequencies missed the measured ones by 13% in the median and were mostly too high, most of all in the magnets Fe and FeSn, at 1.7 and 2.6 times the measured."}, "notes": ["BoltzTraP2 interpolated the bands from 1887 irreducible k-points. The sums over the Fermi surface are at 300 K, without spin–orbit coupling. The plasma frequency is Drude's, unscreened. All electrons are taken to have one mean free path λ, which isn't calculated. Correlations that make electrons heavier are left out."], "structure": {"cell": {"a": 4.155, "c": 10.242}, "sites": [["La", "2g", 0, 0.5, 0.2473], ["Ru", "1a", 0, 0, 0], ["Ir", "1b", 0.5, 0.5, 0], ["Ir", "1c", 0.5, 0.5, 0.5], ["Ir", "1d", 0, 0, 0.5], ["Si", "2g", 0, 0.5, 0.6211], ["Si", "2g", 0, 0.5, 0.8852]], "relaxed_in": "r²SCAN", "starting_structure": "a guess, made by putting other elements into another crystal's structure, and relaxing or resizing it with learned potentials"}, "values": {"plasma_frequency_eV": 3.51, "rms_fermi_velocity_1e5_m_per_s": 5.18, "resistivity_times_mean_free_path_1e-16_ohm_m2": 21.5, "lowest_plasma_frequency_eV": 3.02, "highest_plasma_frequency_eV": 4.33, "resistivity_times_mean_free_path_along_best_axis_1e-16_ohm_m2": 15.5, "resistivity_times_mean_free_path_along_worst_axis_1e-16_ohm_m2": 26.8}, "ground_state": {"method": "r²SCAN", "program": "dft", "energy_above_hull_meV_per_atom": 0, "magnetic_order": "none"}, "notes_on_the_results": {"notes": ["The plasma frequency is 3.02 eV in the ab plane and 4.33 along c, with a root mean square of 3.51. On their own k-mesh, these sums have 0.31 states per eV and atom at the Fermi level.", "The resistivity times λ is 26.8 × 10⁻¹⁶ Ω m² in the ab plane and 15.5 along c, with a harmonic mean of 21.5."]}, "run_times": {"this_property": ["r²SCAN single point with band energies (10 atoms, 256 k-points, bands at 50 k-points): 27 s on 4 vCPUs (AMD EPYC).", "r²SCAN single point with band energies, 9 runs (10 atoms, 256 k-points): from 15 s (bands at 126 k-points) to 48 s (bands at 943 k-points) on 16 vCPUs (AMD EPYC), summing to 4.4 min.", "BoltzTraP2, band interpolation and Boltzmann transport, 5 runs (10 atoms, 6 bands): from 5 s (50 irreducible k-points) to 35 s (1,887 irreducible k-points) on 4 vCPUs (AMD EPYC), summing to 60 s.", "Together these used 76 vCPU-minutes."]}}